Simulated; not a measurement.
{"formula": "K2MgSn2S6", "space_group": "C2/m", "property": "effective masses", "method": {"name": "r²SCAN+rVV10 without spin–orbit coupling or phonons, as the bare bands' conductivity masses, averaged over each edge's carriers at 300 K", "program": "The DFT code and BoltzTraP2 26.3.1", "known_error": "In our tests against HSE06 with spin–orbit coupling, r²SCAN's mean masses were 8% off for the electrons of 12 semiconductors and 13% off for the holes of nine, which were mostly too light."}, "notes": ["A carrier's mass is the harmonic mean over directions.", "The distance to the next band is the least at one k-point, among the states within 0.1 eV of the edge.", "Coordinates of k are in the reciprocal axes of the conventional cell.", "The remaining notes are on the crystal's structure and ground state.", "The gap in r²SCAN+rVV10 is typically 20 to 30% too narrow, by our tests."], "caution": "Some of these results are doubtful; see the notes after them.", "structure": {"cell": {"a": 6.476, "b": 11.207, "c": 7.758, "beta": 105.77}, "sites": [["K", "4g", 0, 0.163, 0], ["Mg", "2c", 0, 0, 0.5], ["Sn", "4h", 0, 0.3325, 0.5], ["S", "4i", 0.2797, 0, 0.3099], ["S", "8j", 0.2316, 0.1699, 0.6915]], "relaxed_in": "r²SCAN+rVV10", "starting_structure": "a guess, made by putting other elements into another crystal's structure, and relaxing or resizing it with learned potentials"}, "values": {"electron_mass_mₑ": 0.77, "electron_masses_by_direction_mₑ": {"along a": 0.52, "along b": 0.82, "normal to the ab plane": 1.3}, "electron_density_of_states_mass_mₑ": 1.6, "effective_density_of_conduction_states_at_300_K_per_cm3": 4.9e+19, "conduction_bottom_at": "zone-boundary point k = (0.5, 0.5, −0.5)", "distance_to_the_next_conduction_band_eV": 0.49, "hole_mass_mₑ": 0.83, "hole_masses_by_direction_mₑ": {"along a": 0.5, "along b": 0.64, "normal to the ab plane": 22}, "hole_density_of_states_mass_mₑ": 6.4, "effective_density_of_valence_states_at_300_K_per_cm3": 4e+20, "valence_top_at": "near k = (0.13, 0.42, −0.26)", "distance_to_the_next_valence_band_eV": 0.04}, "ground_state": {"method": "r²SCAN+rVV10", "program": "dft", "energy_above_hull_meV_per_atom": 0, "magnetic_order": "none"}, "notes_on_the_results": {"notes": ["A check of the slopes at some points suggests that the interpolation makes the holes about 7% too light."]}, "run_times": {"this_property": ["r²SCAN+rVV10 single point with band energies, 6 runs (11 atoms, 36 k-points): from 6 s (bands at 63 k-points) to 19 s (bands at 320 k-points) on 16 vCPUs (AMD EPYC), summing to 62 s.", "r²SCAN+rVV10 single point with band energies (11 atoms, 36 k-points, bands at 1 k-point): 13 s on 4 vCPUs (Intel Xeon).", "BoltzTraP2, band interpolation and Boltzmann transport (11 atoms, 7 bands, 787 irreducible k-points): 35 s on 4 vCPUs (AMD EPYC).", "Together these used 20 vCPU-minutes."]}}